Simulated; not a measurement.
{"property": "ideal shear strength", "host": "NbAl3", "host_structure": "D0₂₂", "load": "shear on (0 0 1) along [0 1 0]", "hydrostatic_pressure_GPa": -2, "series": ["The ideal strength of D0₂₂ NbAl3 in shear on (0 0 1) along [0 1 0], by pressure"], "definition": "The crystal's (0 0 1) planes, whose normal is z, are sheared evenly towards [0 1 0], which is x, with its atoms and the other five stresses relaxed. The pressure, which is negative in tension, is applied first and kept. Strains are from that state, and stresses are beyond it. The ideal strength is the first peak of the true stress against the engineering strain, along a path that keeps the cell's periodicity and the symmetry that the load leaves. It is an upper bound for a crystal with no defects, and real ones usually fail far below it.", "method": "r²SCAN, PBEsol and RPBE each relaxed the crystal and followed its own path, in VASP 6.6.1 (a patched build), in a cell of 4 atoms with 3,087 k-points and Methfessel–Paxton smearing of 0.2 eV. All values are from plane waves to 600 eV and the PAW datasets Nb_sv_GW and Al. Stresses were corrected for the basis's Pulay stress. An optimiser of ours relaxed whatever the load's symmetry leaves free, until what was left should change the stress by about 1% or 0.02 GPa, though a point, even the peak, can be some 6% high where the crystal is about to give way. The highest point was then nudged, within that symmetry, and relaxed again more tightly. A fall of under 2% or 0.12 GPa isn't counted as a peak. The peak is the highest calculated point, so its strain can be off by half a step, and its stress can be about 2% low. The runs had no spin, and at the highest stress a start from parallel moments found no lower state. r²SCAN's path was tested near its highest stress, and further back if it was unstable there. The test took the phonons by finite displacements (Phonopy), at the 8 wavevectors of a supercell of 32 atoms with 128 k-points, and long waves in every direction from the elastic constants under that stress. It misses instabilities at other wavevectors, and any that has healed by that strain. Wavevectors are in the conventional cell's reciprocal vectors. There is no spin–orbit coupling, zero-point motion or temperature.", "known_errors": "Values of this sort haven't been checked against measurements. In a sample of cases, a finer k-mesh with less smearing moved most peaks by under 1%, but several metals' by up to 7%. Where a curve pauses, the mesh can also decide whether that pause counts as the first peak, and so change the value severalfold. Single points in a second code, our DFT code, on the same structures gave most peak stresses within 2%, and all over 1 GPa within 6%. A metal's first slope is less certain than its peak. ", "peak_stress_GPa": {"r2SCAN": 20.1, "PBEsol": 18.3, "RPBE": 16.4}, "agreement": "The methods span 3.7 GPa, or 20% of their mean size.", "strain_at_the_peak_percent": {"r2SCAN": 31.5, "PBEsol": 31.5, "RPBE": 31.5}, "how_the_path_ends": {"r2SCAN, PBEsol and RPBE": "The stress passes through a smooth peak."}, "earlier_instability": "In r²SCAN the path becomes unstable at about 23.9% strain and 18.9 GPa, which is 94% of its highest stress, by a soft phonon at q = (0.5, 0.5, 0). Beyond that the crystal would leave this path. It may fail there, or turn into a less symmetric form that carries more, which wasn't followed.", "unstrained_crystal": {"space_group": "I4/mmm (139)", "conventional_cell_to_which_the_indices_refer": {"r2SCAN": {"a_ang": 3.851, "c_ang": 8.618}, "PBEsol": {"a_ang": 3.844, "c_ang": 8.618}, "RPBE": {"a_ang": 3.896, "c_ang": 8.732}}, "structure_r2SCAN": {"cell_ang": [[1.925, 1.925, 4.309], [-1.925, -1.925, 4.309], [1.925, -1.925, -4.309]], "atoms_ang": ["Nb 0.000 0.000 0.000", "Al 0.000 0.000 4.309", "Al 1.925 0.000 2.154", "Al 0.000 -1.925 2.154"]}}, "path_r2SCAN": {"columns": ["strain_percent", "stress_GPa", "enthalpy_meV_per_atom", "volume_change_percent", "strain_along_z_percent", "the_Nb–Al_bond_that_stretches_most_ang"], "rows": ["0.0 | 0.0 | 0.0 | 0.0 | 0.0 | 2.889", "1.4 | 1.55 | 1.1 | 0.0 | 0.0 | 2.912", "3.5 | 3.85 | 6.7 | 0.1 | 0.1 | 2.947", "7.0 | 7.52 | 26.6 | 0.5 | 0.4 | 3.012", "10.5 | 10.9 | 58.5 | 1.0 | 0.9 | 3.084", "14.0 | 13.8 | 101.2 | 1.8 | 1.6 | 3.163", "17.5 | 16.1 | 152.6 | 2.7 | 2.4 | 3.249", "21.0 | 17.8 | 210.4 | 3.7 | 3.4 | 3.338", "24.5 | 19.1 | 272.6 | 4.9 | 4.5 | 3.431", "28.0 | 19.8 | 336.9 | 6.2 | 5.6 | 3.53", "31.5 | 20.1 | 402.7 | 7.6 | 6.8 | 3.633", "35.0 | 19.7 | 466.7 | 9.0 | 8.0 | 3.742", "38.5 | 18.6 | 529.4 | 10.6 | 9.4 | 3.858"]}, "tests_of_stability_r2SCAN": {"columns": ["strain_percent", "lowest_phonon", "stiffness_of_the_softest_long_wave_GPa"], "rows": ["17.5 | 2.71 THz at q = (0.5, 0.5, 0) | 38.6", "21.0 | 1.77 THz at q = (0.5, 0.5, 0) | 27.0", "24.5 | 0.79i THz at q = (0.5, 0.5, 0) | 15.8", "28.0 | 2.01i THz at q = (0.5, 0.5, 0) | 6.6"]}, "path_PBEsol_strain_percent_and_stress_GPa": "0.0 0.0; 1.4 1.46; 3.5 3.62; 7.0 7.07; 10.5 10.2; 14.0 12.9; 17.5 15.0; 21.0 16.5; 24.5 17.6; 28.0 18.2; 31.5 18.3; 35.0 17.9", "path_RPBE_strain_percent_and_stress_GPa": "0.0 0.0; 1.4 1.33; 3.5 3.29; 7.0 6.41; 10.5 9.25; 14.0 11.7; 17.5 13.5; 21.0 14.9; 24.5 15.9; 28.0 16.4; 31.5 16.4; 35.0 16.0", "at_the_highest_stress_r2SCAN": {"space_group": "C2/m (12)", "stresses_xx_yy_zz_yz_xz_xy_GPa_tension_positive": [-0.01, 0.01, 0.0, 0.0, 20.1, 0.0], "bonds_in_the_cell_with_their_lengths_unstrained_and_here_ang": ["2 Nb–Al: 2.89 to 3.63", "2 Al–Al: 2.89 to 3.44", "4 Al–Al: 2.89 to 3.10", "2 Al–Al: 2.72 to 2.85", "4 Nb–Al: 2.89 to 2.97", "4 Nb–Al: 2.72 to 2.74", "2 Al–Al: 2.72 to 2.63", "2 Nb–Al: 2.89 to 2.67", "2 Al–Al: 2.89 to 2.65"], "structure": {"cell_ang": [[3.364, 1.861, 4.601], [-0.65, -1.861, 4.601], [0.65, -1.861, -4.601]], "atoms_ang": ["Nb 0.000 0.000 0.000", "Al 1.357 0.000 4.601", "Al 2.763 0.000 2.360", "Al 0.602 -1.861 2.242"]}}, "run_times": ["r²SCAN relaxation of the crystal, in VASP, 2 runs (4 atoms): 342 to 722 s each on 16 vCPUs (AMD EPYC, Intel Xeon).", "r²SCAN relaxations along the path, in VASP, 3 runs (4 atoms): 1,357 to 1,838 s each on 16 vCPUs (AMD EPYC).", "r²SCAN single point at the peak, and a trial of moments, in VASP (4 atoms): 950 s on 16 vCPUs (AMD EPYC).", "r²SCAN phonons and stiffness of the unstrained crystal, in VASP (32 atoms): 5,126 s on 32 vCPUs (AMD EPYC).", "r²SCAN phonons and stiffness of the strained crystal, in VASP, 4 runs (32 atoms): 5,565 to 8,897 s each on 32 vCPUs (AMD EPYC, Intel Xeon).", "PBEsol relaxation of the crystal, in VASP (4 atoms): 85 s on 16 vCPUs (AMD EPYC).", "PBEsol relaxations along the path, in VASP (4 atoms): 1,053 s on 16 vCPUs (AMD EPYC).", "RPBE relaxation of the crystal, in VASP (4 atoms): 97 s on 16 vCPUs (Intel Xeon).", "RPBE relaxations along the path, in VASP, 2 runs (4 atoms): 346 to 1,228 s each on 16 vCPUs (AMD EPYC)."]}